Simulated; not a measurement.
{"material": "amorphous Si₄₂Al₂₉Ta₂₉ oxynitride with 29% N", "family": "silicate, aluminate and oxynitride glasses", "design": {"Al": 29, "Mg": 0, "Sr": 0, "La": 0, "Y": 0, "Sc": 0, "Ta": 29, "Ti": 0, "nitrogen": 29}, "nominal_atomic_percent": {"Si": 15.29, "Al": 10.56, "Ta": 10.56, "O": 45.15, "N": 18.44}, "method": "One small cell of this glass, which a learned potential quenched from the melt. r²SCAN in the DFT code relaxed the atoms without spin, in a cell whose volume the potential had set, and HSE06 was run on the result. A gap lies between a cell's highest filled and lowest empty levels at Γ, so tail and defect states count. The formation energy is from the elements' crystals and O₂ and N₂ molecules, with no correction. The quench is many orders of magnitude faster than any real melt's, and the glass has no hydrogen or pores, so a deposited film may be denser or lighter. This composition may crystallise, unmix or lose nitrogen when it is really melted.", "check_against_measurements": "None of these values has been checked against measurements.", "atoms_in_the_cell": {"Al": 8, "N": 14, "O": 35, "Si": 12, "Ta": 8}, "shows_crystalline_order": false, "formation_energy_ev_per_atom": -2.337, "r2scan_gap_ev": 2.66, "hse06_gap_ev": 3.566, "relaxation": {"converged": true, "steps": 9, "energy_change_ev": -0.237, "largest_force_left_ev_per_angstrom": 0.036}, "structure_from_the_learned_potential": {"cubic_cell_side_angstrom": 10.122, "positions_angstrom": {"Al": [[10.1, 2.498, 6.863], [7.181, 0.716, 6.712], [5.328, 3.232, 4.237], [2.081, 0.172, 8.679], [4.1, 3.114, 0.602], [6.831, 5.936, 4.713], [4.399, 7.911, 8.287], [0.011, 5.645, 7.094]], "N": [[5.3, 9.879, 0.207], [4.284, 9.298, 2.68], [3.832, 9.786, 7.896], [8.842, 8.852, 9.891], [8.307, 2.242, 6.53], [4.037, 1.7, 1.789], [1.854, 8.758, 3.07], [10.043, 3.98, 8.104], [5.78, 9.838, 5.808], [3.93, 2.137, 9.096], [9.366, 7.261, 7.518], [8.286, 4.348, 0.739], [2.664, 4.306, 10.088], [3.023, 6.134, 2.413]], "O": [[7.068, 3.666, 8.351], [2.058, 0.227, 0.338], [3.4, 4.157, 6.939], [1.382, 1.705, 7.985], [7.446, 0.241, 1.161], [5.486, 7.31, 4.331], [9.884, 5.729, 5.361], [1.788, 1.432, 3.388], [6.13, 2.037, 3.256], [3.271, 3.54, 4.056], [5.417, 4.208, 0.979], [9.761, 9.802, 2.211], [6.14, 7.933, 8.599], [3.602, 7.21, 9.719], [5.853, 4.806, 3.612], [9.919, 7.122, 2.924], [1.152, 2.747, 5.588], [8.422, 9.652, 6.782], [1.716, 5.952, 7.395], [9.3, 1.575, 0.052], [2.859, 5.949, 4.941], [8.159, 5.451, 3.438], [0.906, 4.752, 3.304], [6.314, 0.994, 8.206], [3.434, 1.272, 5.517], [0.713, 6.926, 9.97], [9.912, 8.742, 4.894], [7.272, 5.02, 6.119], [4.234, 6.724, 7.05], [6.818, 9.418, 3.37], [3.351, 8.737, 5.392], [7.609, 7.648, 5.303], [6.72, 6.954, 1.118], [5.78, 2.935, 5.902], [1.024, 9.017, 8.368]], "Si": [[2.345, 2.186, 4.698], [3.076, 5.751, 6.602], [7.121, 3.503, 6.672], [9.759, 5.735, 3.776], [2.498, 5.022, 3.604], [10.037, 8.009, 8.912], [4.109, 9.987, 6.123], [0.189, 8.665, 3.306], [4.922, 0.697, 8.925], [8.949, 8.279, 6.186], [6.372, 8.683, 4.718], [9.027, 0.116, 0.791]], "Ta": [[8.638, 3.284, 9.355], [2.685, 0.318, 2.08], [2.549, 3.278, 8.399], [3.465, 7.872, 3.664], [6.861, 5.122, 1.734], [2.378, 6.193, 0.488], [5.712, 0.515, 2.181], [6.826, 8.559, 0.054]]}}, "structure_relaxed_by_dft": {"cubic_cell_side_angstrom": 10.122, "positions_angstrom": {"Al": [[10.088, 2.496, 6.862], [7.194, 0.709, 6.713], [5.372, 3.217, 4.261], [2.073, 0.178, 8.688], [4.127, 3.117, 0.6], [6.843, 5.932, 4.71], [4.391, 7.92, 8.293], [10.106, 5.639, 7.1]], "N": [[5.288, 9.831, 0.193], [4.27, 9.349, 2.713], [3.832, 9.789, 7.882], [8.844, 8.86, 9.898], [8.301, 2.244, 6.565], [4.055, 1.674, 1.738], [1.829, 8.762, 3.07], [10.002, 3.971, 8.109], [5.788, 9.828, 5.79], [3.969, 2.144, 9.068], [9.371, 7.258, 7.533], [8.285, 4.382, 0.721], [2.67, 4.295, 10.076], [2.998, 6.136, 2.395]], "O": [[7.056, 3.693, 8.365], [2.012, 0.264, 0.339], [3.431, 4.15, 6.937], [1.413, 1.715, 7.981], [7.424, 0.262, 1.138], [5.492, 7.287, 4.337], [9.907, 5.77, 5.35], [1.77, 1.452, 3.391], [6.103, 1.964, 3.309], [3.262, 3.54, 4.046], [5.447, 4.202, 0.981], [9.736, 9.818, 2.227], [6.153, 7.947, 8.559], [3.579, 7.222, 9.735], [5.89, 4.768, 3.608], [9.924, 7.141, 2.924], [1.159, 2.771, 5.599], [8.432, 9.643, 6.828], [1.702, 5.887, 7.421], [9.29, 1.573, 0.035], [2.842, 5.942, 4.955], [8.171, 5.457, 3.404], [0.898, 4.752, 3.308], [6.339, 0.963, 8.226], [3.428, 1.281, 5.514], [0.737, 6.911, 9.974], [9.913, 8.774, 4.913], [7.322, 5.006, 6.102], [4.205, 6.721, 7.072], [6.815, 9.363, 3.338], [3.329, 8.752, 5.392], [7.625, 7.654, 5.308], [6.7, 6.946, 1.103], [5.792, 2.948, 5.926], [1.031, 9.013, 8.366]], "Si": [[2.341, 2.204, 4.697], [3.059, 5.736, 6.612], [7.128, 3.512, 6.689], [9.763, 5.753, 3.77], [2.487, 5.033, 3.606], [10.039, 8.011, 8.925], [4.119, 9.987, 6.103], [0.158, 8.682, 3.321], [4.935, 0.66, 8.918], [8.948, 8.282, 6.207], [6.373, 8.649, 4.714], [9.016, 0.129, 0.8]], "Ta": [[8.626, 3.283, 9.341], [2.672, 0.367, 2.075], [2.587, 3.274, 8.393], [3.414, 7.93, 3.644], [6.886, 5.137, 1.723], [2.379, 6.162, 0.477], [5.73, 0.49, 2.189], [6.838, 8.548, 0.005]]}}, "run_times": ["a learned potential's quench at 7 K/ps in LAMMPS, 4 melts to a run, 4 runs (398 to 401 atoms): 2,857 to 3,459 s each on 4 vCPUs (AMD EPYC, Intel Xeon).", "a learned potential's quench of 6 small cells in LAMMPS (77 atoms): 323 s on 4 vCPUs (AMD EPYC).", "r²SCAN relaxation, 6 runs (77 to 82 atoms): 41 to 107 s each on 16 vCPUs (AMD EPYC, Intel Xeon).", "r²SCAN single point, 6 runs (77 to 82 atoms): 6 to 21 s each on 16 vCPUs (AMD EPYC, Intel Xeon).", "HSE06 single point, 6 runs (77 to 82 atoms): 13 to 45 s each on 16 vCPUs (AMD EPYC, Intel Xeon)."]}